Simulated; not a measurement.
{"series": "Adsorption of single atoms on GaN(0001), with H on three in four of the top Ga atoms", "what_changes": "the element", "about": "These values are gathered from the members' own records, and the series may have further members that aren't given here. A pair of members is compared in the methods that have both. The methods disagree on it if two put it in opposite orders, each by more than any stated margin, and it's otherwise too close to tell if one is within that margin. Signs are counted likewise. A percentage is null where the mean size is within the margin. Agreement between methods doesn't show that they're right.", "quantities": [{"quantity": "adsorption energy, in eV", "methods_and_checks": ["Plane-wave PAW DFT, with one adsorbate in a periodic slab's cell. A learned potential proposed the poses, r²SCAN+rVV10 relaxed the best, and the other functionals took its lowest structure, which they relaxed again on metals and left as it was elsewhere, so another form may be lower in them. Each value is for the lowest structure found in which the adsorbate stays whole, counted from the clean slab and the free adsorbate, and is negative for binding. A member that reacted in every start, or in effect in its lowest structure, is missing. Reactions weren't searched for and no barrier was calculated, so a member with no remark on a lower product may be only metastable too. Members can also differ in their cell, as each one's coverage shows, and unlike surfaces in their slab's thickness and in how fully they're ended."], "members": [{"member": "H", "note": "1.0 per nm²; H bonded to the surface's N at 1.03 Å, with 1 Ga–N bond of the slab opened; the search also met a lower product of a reaction, at -1.34 eV in r²SCAN+rVV10; its class is unchecked against measurements", "r²SCAN+rVV10": -1.04, "rev-vdW-DF2": -1.23, "RPBE-D3": -1.2, "HSE06-D3": -0.94, "ωB97M-V": -0.89}, {"member": "N", "note": "1.0 per nm²; N bonded to the surface's N at 1.41 Å, with 1 Ga–N bond of the slab opened; the search also met a lower product of a reaction, at -4.89 eV in r²SCAN+rVV10; its class is unchecked against measurements", "r²SCAN+rVV10": -1.43, "rev-vdW-DF2": -1.7, "RPBE-D3": -1.46, "HSE06-D3": -1.4, "ωB97M-V": -1.23}, {"member": "O", "note": "1.0 per nm²; O bonded to the surface's Ga at 1.78 Å, with 1 Ga–N bond of the slab opened; the search also met a lower product of a reaction, at -5.77 eV in r²SCAN+rVV10; its class is unchecked against measurements", "r²SCAN+rVV10": -2.11, "rev-vdW-DF2": -2.33, "RPBE-D3": -1.9, "HSE06-D3": -1.85, "ωB97M-V": -1.95}, {"member": "F", "note": "1.0 per nm²; F bonded to the surface's Ga at 1.76 Å; this state may have a partly filled band, so its energy may depend more than usual on the coverage; the search also met a lower product of a reaction, at -3.47 eV in r²SCAN+rVV10; its class is unchecked against measurements; its own record has a doubt", "r²SCAN+rVV10": -3.03, "rev-vdW-DF2": -3.36, "RPBE-D3": -3.05, "HSE06-D3": -2.21}, {"member": "Cl", "note": "1.0 per nm²; Cl bonded to the surface's Ga at 2.16 Å; this state may have a partly filled band, so its energy may depend more than usual on the coverage; the search also met a lower product of a reaction, at -2.51 eV in r²SCAN+rVV10; its class is unchecked against measurements; its own record has a doubt", "r²SCAN+rVV10": -1.93, "rev-vdW-DF2": -2.05, "RPBE-D3": -1.97, "HSE06-D3": -1.29}], "agreement": {"margin": 0.05, "all methods": {"on_each_member's_sign": {"agree": 5, "disagree": 0}, "on_each_pair's_order": {"agree": 8, "disagree": 2}}, "rev-vdW-DF2 against r²SCAN+rVV10": {"on_each_member's_sign": {"agree": 5, "disagree": 0}, "on_each_pair's_order": {"agree": 10, "disagree": 0}, "mean_difference": -0.226, "mean_absolute_difference_as_percent_of_the_mean_size": 11.8, "mean_absolute_difference_in_changes_between_members_as_percent_of_their_mean_size": 10.7}, "RPBE-D3 against r²SCAN+rVV10": {"on_each_member's_sign": {"agree": 5, "disagree": 0}, "on_each_pair's_order": {"agree": 9, "disagree": 1}, "mean_difference": -0.008, "mean_absolute_difference_as_percent_of_the_mean_size": 4.8, "mean_absolute_difference_in_changes_between_members_as_percent_of_their_mean_size": 16.3}, "HSE06-D3 against r²SCAN+rVV10": {"on_each_member's_sign": {"agree": 5, "disagree": 0}, "on_each_pair's_order": {"agree": 9, "disagree": 1}, "mean_difference": 0.37, "mean_absolute_difference_as_percent_of_the_mean_size": 19.4, "mean_absolute_difference_in_changes_between_members_as_percent_of_their_mean_size": 45.5}, "ωB97M-V against r²SCAN+rVV10": {"on_each_member's_sign": {"agree": 3, "disagree": 0}, "on_each_pair's_order": {"agree": 3, "disagree": 0}, "mean_difference": 0.17, "mean_absolute_difference_as_percent_of_the_mean_size": 11.1, "mean_absolute_difference_in_changes_between_members_as_percent_of_their_mean_size": 4.7}}}]}